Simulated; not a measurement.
{"series": "Adsorption of the compounds MCl4 on α-cristobalite SiO₂(101) with 4.9 F per nm²", "what_changes": "the central atom M", "about": "These values are gathered from the members' own records, and the series may have further members that aren't given here. A pair of members is compared in the methods that have both. The methods disagree on it if two put it in opposite orders, each by more than any stated margin, and it's otherwise too close to tell if one is within that margin. Signs are counted likewise. A percentage is null where the mean size is within the margin. Agreement between methods doesn't show that they're right.", "quantities": [{"quantity": "adsorption energy, in eV", "methods_and_checks": ["Plane-wave PAW DFT, with one adsorbate in a periodic slab's cell. A learned potential proposed the poses, r²SCAN+rVV10 relaxed the best, and the other functionals took its lowest structure, which they relaxed again on metals and left as it was elsewhere, so another form may be lower in them. Each value is for the lowest structure found in which the adsorbate stays whole, counted from the clean slab and the free adsorbate, and is negative for binding. A member that reacted in every start, or in effect in its lowest structure, is missing. Reactions weren't searched for and no barrier was calculated, so a member with no remark on a lower product may be only metastable too. Members can also differ in their cell, as each one's coverage shows, and unlike surfaces in their slab's thickness and in how fully they're ended."], "members": [{"member": "SiCl4", "note": "0.6 per nm²; no bond to the surface; its class is unchecked against measurements", "r²SCAN+rVV10": -0.37, "rev-vdW-DF2": -0.3, "RPBE-D3": -0.33, "HSE06-D3": -0.43, "ωB97M-V": -0.39}, {"member": "ZrCl4", "note": "0.6 per nm²; Zr bonded to the surface's F at 2.58 Å; its class is unchecked against measurements", "r²SCAN+rVV10": -0.48, "rev-vdW-DF2": -0.34, "RPBE-D3": -0.32, "HSE06-D3": -0.53, "ωB97M-V": -0.49}, {"member": "HfCl4", "note": "0.6 per nm²; Hf bonded to the surface's F at 2.56 Å; its class is unchecked against measurements", "r²SCAN+rVV10": -0.45, "rev-vdW-DF2": -0.31, "RPBE-D3": -0.3, "HSE06-D3": -0.5, "ωB97M-V": -0.47}], "agreement": {"margin": 0.05, "all methods": {"on_each_member's_sign": {"agree": 3, "disagree": 0}, "on_each_pair's_order": {"agree": 0, "disagree": 0, "too_close_to_tell": 3}}, "rev-vdW-DF2 against r²SCAN+rVV10": {"on_each_member's_sign": {"agree": 3, "disagree": 0}, "on_each_pair's_order": {"agree": 0, "disagree": 0, "too_close_to_tell": 3}, "mean_difference": 0.117, "mean_absolute_difference_as_percent_of_the_mean_size": 26.9, "mean_absolute_difference_in_changes_between_members_as_percent_of_their_mean_size": 63.6}, "RPBE-D3 against r²SCAN+rVV10": {"on_each_member's_sign": {"agree": 3, "disagree": 0}, "on_each_pair's_order": {"agree": 0, "disagree": 0, "too_close_to_tell": 3}, "mean_difference": 0.117, "mean_absolute_difference_as_percent_of_the_mean_size": 26.9, "mean_absolute_difference_in_changes_between_members_as_percent_of_their_mean_size": 109.1}, "HSE06-D3 against r²SCAN+rVV10": {"on_each_member's_sign": {"agree": 3, "disagree": 0}, "on_each_pair's_order": {"agree": 2, "disagree": 0, "too_close_to_tell": 1}, "mean_difference": -0.0533, "mean_absolute_difference_as_percent_of_the_mean_size": 12.3, "mean_absolute_difference_in_changes_between_members_as_percent_of_their_mean_size": 9.1}, "ωB97M-V against r²SCAN+rVV10": {"on_each_member's_sign": {"agree": 3, "disagree": 0}, "on_each_pair's_order": {"agree": 2, "disagree": 0, "too_close_to_tell": 1}, "mean_difference": -0.0167, "mean_absolute_difference_as_percent_of_the_mean_size": 3.8, "mean_absolute_difference_in_changes_between_members_as_percent_of_their_mean_size": 9.1}}}]}